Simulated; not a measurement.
{"formula": "FrKTe4", "space_group": "P4/mmm", "property": "Bader charges", "method": {"name": "r²SCAN+rVV10, with Bader's analysis of the density", "program": "our DFT code", "known_error": "In our tests on over 100 crystals, our DFT code's and VASP's mean charges of an element differed by 0.01 e in the median, and by about 0.3 e at most, in perchlorates, where our DFT code's match a calculation with all the electrons."}, "notes": ["A Bader charge is not an oxidation state: in a salt it's usually smaller, and in an alloy it also counts how the atoms share the space.", "Our own script averages the atoms' charges, and gives any maximum of the density on a bond between two like atoms of a non-metal or metalloid to those atoms.", "Electrons between the atoms, as in an electride, count as an atom's unless the density has a maximum there.", "The values leave out spin–orbit coupling.", "The remaining notes are on the crystal's structure and ground state.", "Nearly all the compounds of Fr from which the hull is built are copies of like elements' compounds, so a missing competing phase is likelier than usual."], "values": {"mean_charges_e": {"Fr": 0.77, "K": 0.8, "Te": -0.39}, "mean_basin_volumes_Å3": {"Fr": 44.0, "K": 22.8, "Te": 41.5}}, "structure": {"cell": {"a": 4.489, "c": 12.013}, "sites": [["Fr", "1a", 0, 0, 0], ["K", "1d", 0.5, 0.5, 0.5], ["Te", "4i", 0, 0.5, 0.2683]], "relaxed_in": "r²SCAN+rVV10", "starting_structure": "a guess, made by putting other elements into another crystal's structure, with its cell estimated from like compounds, by learned potentials and a fit to DFT's volumes"}, "ground_state": {"method": "r²SCAN+rVV10", "program": "our DFT code", "energy_above_hull_meV_per_atom": 65, "magnetic_order": "none"}, "notes_on_the_results": {"notes": ["The basins leave out 4% of the cell, where the density is under 0.001 electrons per bohr³."]}, "run_times": {"this_property": ["Our DFT code, r²SCAN+rVV10 single point with Bader charges (6 atoms, 384 k-points): 15 s on 4 vCPUs (AMD EPYC)."]}}